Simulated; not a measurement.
{"series": "Re clusters on bare θ-TaN(0001), ending in Ta", "what_changes": "the number of atoms", "about": "These values are gathered from the members' own records, and the series may have further members that aren't given here. A pair of members is compared in the methods that have both. The methods disagree on it if two put it in opposite orders, each by more than any stated margin, and it's otherwise too close to tell if one is within that margin. Signs are counted likewise. A percentage is null where the mean size is within the margin. Agreement between methods doesn't show that they're right.", "quantities": [{"quantity": "binding of the last atom, against a lone adatom, in eV", "methods_and_checks": ["Slab DFT in our DFT code, on the lowest flat and heaped clusters that a search with learned potentials and DFT found. Each semilocal method relaxed those, and any hybrid's or VASP's values are single points. A positive binding is a gain. One that breaks or much stretches a bond of the slab counts as reacted, and is used only where no other was found, or where most clusters react. A cluster is heaped if an atom sits on top of others, or stands over 1.2 Å above one and clearly further from the slab, so an upright one counts. Any other is called flat, and can be tilted, puckered or even three-dimensional. Either may be a saddle. This method missed our own marks against measurements. In r²SCAN+rVV10, dimers' binding on metals had a median error of 47% (0.09 eV; always guessing the measured median gives 34%), too strong in 6 of 14, with the right sign in 10 of 11 changes over 0.1 eV. Lone atoms' binding, nearly all on metals, had a median error of 26% (0.53 eV; always guessing the measured median gives 15%), too strong in 21 of 26, with the right sign in 48 of 62 changes over 0.1 eV. Whether the flat cluster of six is the lower gave the observed wetting in 50 of 59 pairs, and wrongly said 'wets' in 9 and 'does not wet' in 0, while guessing that metals alone are wetted gets 50. No nitride, silica or passivated face was among these. The search can miss a form's lowest cluster, and the slab, its mesh or a sheet's cell can be too small. A search of twice the effort from another seed, on 25 random pairs whose surface mostly stays intact, ended over 0.1 eV lower for 8 of 129 structures and as much higher for 1 (by at most 1.2 eV, or 11% of that one's binding against free atoms). It found 6 forms that the first hadn't, and missed 3. With a denser mesh (and a metal one layer thicker) or a wider sheet, the binding per atom of 12 clusters of four against free atoms moved by at most 0.09 eV (2%). Heaped less flat moved by at most 0.11 eV (10% of its mean size), but for one case whose new search missed the lowest heap, by 2.0 eV."], "members": [{"member": "2 atoms", "note": "Its own record lists doubts.", "PBEsol": -0.06, "RPBE": -0.19}, {"member": "3 atoms", "note": "Its own record lists doubts.", "PBEsol": 0.31, "RPBE": 0.12}, {"member": "4 atoms", "note": "Its own record lists doubts.", "PBEsol": 0.73, "r²SCAN+rVV10": 0.54, "RPBE": 0.36}, {"member": "5 atoms", "note": "Its own record lists doubts.", "RPBE": 0.06}, {"member": "6 atoms", "note": "Its own record lists doubts.", "PBEsol": 0.45, "RPBE": 0.19}]}, {"quantity": "energy per atom over the bulk metal, in eV", "methods_and_checks": ["Slab DFT in our DFT code, on the lowest flat and heaped clusters that a search with learned potentials and DFT found. Each semilocal method relaxed those, and any hybrid's or VASP's values are single points. A positive binding is a gain. One that breaks or much stretches a bond of the slab counts as reacted, and is used only where no other was found, or where most clusters react. A cluster is heaped if an atom sits on top of others, or stands over 1.2 Å above one and clearly further from the slab, so an upright one counts. Any other is called flat, and can be tilted, puckered or even three-dimensional. Either may be a saddle. This method missed our own marks against measurements. In r²SCAN+rVV10, dimers' binding on metals had a median error of 47% (0.09 eV; always guessing the measured median gives 34%), too strong in 6 of 14, with the right sign in 10 of 11 changes over 0.1 eV. Lone atoms' binding, nearly all on metals, had a median error of 26% (0.53 eV; always guessing the measured median gives 15%), too strong in 21 of 26, with the right sign in 48 of 62 changes over 0.1 eV. Whether the flat cluster of six is the lower gave the observed wetting in 50 of 59 pairs, and wrongly said 'wets' in 9 and 'does not wet' in 0, while guessing that metals alone are wetted gets 50. No nitride, silica or passivated face was among these. The search can miss a form's lowest cluster, and the slab, its mesh or a sheet's cell can be too small. A search of twice the effort from another seed, on 25 random pairs whose surface mostly stays intact, ended over 0.1 eV lower for 8 of 129 structures and as much higher for 1 (by at most 1.2 eV, or 11% of that one's binding against free atoms). It found 6 forms that the first hadn't, and missed 3. With a denser mesh (and a metal one layer thicker) or a wider sheet, the binding per atom of 12 clusters of four against free atoms moved by at most 0.09 eV (2%). Heaped less flat moved by at most 0.11 eV (10% of its mean size), but for one case whose new search missed the lowest heap, by 2.0 eV."], "members": [{"member": "2 atoms", "note": "Its own record lists doubts.", "PBEsol": 1.19, "r²SCAN+rVV10": 1.06, "RPBE": 0.89}, {"member": "3 atoms", "note": "Its own record lists doubts.", "PBEsol": 1.08, "r²SCAN+rVV10": 0.96, "RPBE": 0.82}, {"member": "4 atoms", "note": "Its own record lists doubts.", "PBEsol": 0.92, "r²SCAN+rVV10": 0.84, "RPBE": 0.72}, {"member": "5 atoms", "note": "Its own record lists doubts.", "PBEsol": 0.92, "r²SCAN+rVV10": 0.84, "RPBE": 0.73}, {"member": "6 atoms", "note": "Its own record lists doubts.", "PBEsol": 0.88, "r²SCAN+rVV10": 0.81, "RPBE": 0.71}], "agreement": {"margin": 0.04, "all methods": {"on_each_member's_sign": {"agree": 5, "disagree": 0}, "on_each_pair's_order": {"agree": 7, "disagree": 0, "too_close_to_tell": 3}}, "r²SCAN+rVV10 against PBEsol": {"on_each_member's_sign": {"agree": 5, "disagree": 0}, "on_each_pair's_order": {"agree": 7, "disagree": 0, "too_close_to_tell": 3}, "mean_difference": -0.096, "mean_absolute_difference_as_percent_of_the_mean_size": 9.6, "mean_absolute_difference_in_changes_between_members_as_percent_of_their_mean_size": 20.5}, "RPBE against PBEsol": {"on_each_member's_sign": {"agree": 5, "disagree": 0}, "on_each_pair's_order": {"agree": 7, "disagree": 0, "too_close_to_tell": 3}, "mean_difference": -0.224, "mean_absolute_difference_as_percent_of_the_mean_size": 22.4, "mean_absolute_difference_in_changes_between_members_as_percent_of_their_mean_size": 42.3}}}, {"quantity": "heaped less flat, for the whole cluster (positive if flat is lower), in eV", "methods_and_checks": ["Slab DFT in our DFT code, on the lowest flat and heaped clusters that a search with learned potentials and DFT found. Each semilocal method relaxed those, and any hybrid's or VASP's values are single points. A positive binding is a gain. One that breaks or much stretches a bond of the slab counts as reacted, and is used only where no other was found, or where most clusters react. A cluster is heaped if an atom sits on top of others, or stands over 1.2 Å above one and clearly further from the slab, so an upright one counts. Any other is called flat, and can be tilted, puckered or even three-dimensional. Either may be a saddle. This method missed our own marks against measurements. In r²SCAN+rVV10, dimers' binding on metals had a median error of 47% (0.09 eV; always guessing the measured median gives 34%), too strong in 6 of 14, with the right sign in 10 of 11 changes over 0.1 eV. Lone atoms' binding, nearly all on metals, had a median error of 26% (0.53 eV; always guessing the measured median gives 15%), too strong in 21 of 26, with the right sign in 48 of 62 changes over 0.1 eV. Whether the flat cluster of six is the lower gave the observed wetting in 50 of 59 pairs, and wrongly said 'wets' in 9 and 'does not wet' in 0, while guessing that metals alone are wetted gets 50. No nitride, silica or passivated face was among these. The search can miss a form's lowest cluster, and the slab, its mesh or a sheet's cell can be too small. A search of twice the effort from another seed, on 25 random pairs whose surface mostly stays intact, ended over 0.1 eV lower for 8 of 129 structures and as much higher for 1 (by at most 1.2 eV, or 11% of that one's binding against free atoms). It found 6 forms that the first hadn't, and missed 3. With a denser mesh (and a metal one layer thicker) or a wider sheet, the binding per atom of 12 clusters of four against free atoms moved by at most 0.09 eV (2%). Heaped less flat moved by at most 0.11 eV (10% of its mean size), but for one case whose new search missed the lowest heap, by 2.0 eV."], "members": [{"member": "4 atoms", "note": "Its own record lists doubts.", "PBEsol": 2.37, "r²SCAN+rVV10": 2.37, "RPBE": 2.09}, {"member": "5 atoms", "note": "Its own record lists doubts.", "PBEsol": 1.6, "r²SCAN+rVV10": 1.81, "RPBE": 1.5}, {"member": "6 atoms", "note": "Its own record lists doubts.", "PBEsol": 1.38, "r²SCAN+rVV10": 1.68, "RPBE": 1.27}], "agreement": {"margin": 0.05, "all methods": {"on_each_member's_sign": {"agree": 3, "disagree": 0}, "on_each_pair's_order": {"agree": 3, "disagree": 0}}, "r²SCAN+rVV10 against PBEsol": {"on_each_member's_sign": {"agree": 3, "disagree": 0}, "on_each_pair's_order": {"agree": 3, "disagree": 0}, "mean_difference": 0.17, "mean_absolute_difference_as_percent_of_the_mean_size": 9.5, "mean_absolute_difference_in_changes_between_members_as_percent_of_their_mean_size": 30.3}, "RPBE against PBEsol": {"on_each_member's_sign": {"agree": 3, "disagree": 0}, "on_each_pair's_order": {"agree": 3, "disagree": 0}, "mean_difference": -0.163, "mean_absolute_difference_as_percent_of_the_mean_size": 9.2, "mean_absolute_difference_in_changes_between_members_as_percent_of_their_mean_size": 18.2}}}]}